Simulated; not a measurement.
{"series": "Paramagnetic pairs with a vacancy of In in zinc-blende InP, at the charge -1", "what_changes": "its partner (a small v is a vacancy)", "about": "These values are gathered from the members' own records, and the series may have further members that aren't given here. A pair of members is compared in the methods that have both. The methods disagree on it if two put it in opposite orders, each by more than any stated margin, and it's otherwise too close to tell if one is within that margin. Signs are counted likewise. A percentage is null where the mean size is within the margin. Agreement between methods doesn't show that they're right.", "quantities": [{"quantity": "the principal hyperfine coupling of ¹¹⁵In, for the shell and along the axis where it's largest in HSE06, in MHz", "methods_and_checks": ["These are calculated by DFT in VASP, in HSE06, a dielectric-dependent PBE0, r²SCAN and PBEsol, all at HSE06's static structure, with no spin–orbit coupling. Even in the hybrids, a small isotropic part can be off by tens of per cent or more for that reason, as each record's tests on radicals show. Each cell has one k-point. For the same spin density a coupling goes as 1/S. Against measured couplings, HSE06's median error in size was 7% for nuclei other than transition-metal guests' own, which passed our check, and 39% for those, which missed it: d³ and d⁵ ions were too small, and the d⁷ and d⁸ ions of Co, Ni and Cu too large."], "members": [{"member": "H_i, S = 1/2", "HSE06": -105.0, "DD-PBE0": -93.2, "r²SCAN": -91.8, "PBEsol": -70.8}, {"member": "O_P, S = 1/2", "HSE06": -103.0, "DD-PBE0": -92.0, "r²SCAN": -88.6, "PBEsol": -74.6}, {"member": "S_P, S = 1/2", "HSE06": -104.0, "DD-PBE0": -93.5, "r²SCAN": -89.7, "PBEsol": -74.7}, {"member": "Se_P, S = 1/2", "HSE06": -107.0, "DD-PBE0": -95.2, "r²SCAN": -93.1, "PBEsol": -73.6}, {"member": "Si_In, S = 1/2", "HSE06": -113.0, "DD-PBE0": -99.5, "r²SCAN": -98.2, "PBEsol": -76.2}, {"member": "Sn_In, S = 1/2", "HSE06": -103.0, "DD-PBE0": -92.1, "r²SCAN": -88.8, "PBEsol": -75.1}, {"member": "v_P, S = 1/2", "note": "never the lowest charge", "HSE06": 425.0, "DD-PBE0": 405.0, "r²SCAN": 408.0, "PBEsol": 386.0}], "agreement": {"margin": 1.0, "all methods": {"on_each_member's_sign": {"agree": 7, "disagree": 0}, "on_each_pair's_order": {"agree": 12, "disagree": 5, "too_close_to_tell": 4}}, "DD-PBE0 against HSE06": {"on_each_member's_sign": {"agree": 7, "disagree": 0}, "on_each_pair's_order": {"agree": 17, "disagree": 0, "too_close_to_tell": 4}, "mean_difference": 7.07, "mean_absolute_difference_as_percent_of_the_mean_size": 8.4, "mean_absolute_difference_in_changes_between_members_as_percent_of_their_mean_size": 6.4}, "r²SCAN against HSE06": {"on_each_member's_sign": {"agree": 7, "disagree": 0}, "on_each_pair's_order": {"agree": 17, "disagree": 0, "too_close_to_tell": 4}, "mean_difference": 9.69, "mean_absolute_difference_as_percent_of_the_mean_size": 9.6, "mean_absolute_difference_in_changes_between_members_as_percent_of_their_mean_size": 6.0}, "PBEsol against HSE06": {"on_each_member's_sign": {"agree": 7, "disagree": 0}, "on_each_pair's_order": {"agree": 12, "disagree": 4, "too_close_to_tell": 5}, "mean_difference": 21.6, "mean_absolute_difference_as_percent_of_the_mean_size": 21.6, "mean_absolute_difference_in_changes_between_members_as_percent_of_their_mean_size": 15.1}}}, {"quantity": "the principal hyperfine coupling of ³¹P, for the shell and along the axis where it's largest in HSE06, in MHz", "methods_and_checks": ["These are calculated by DFT in VASP, in HSE06, a dielectric-dependent PBE0, r²SCAN and PBEsol, all at HSE06's static structure, with no spin–orbit coupling. Even in the hybrids, a small isotropic part can be off by tens of per cent or more for that reason, as each record's tests on radicals show. Each cell has one k-point. For the same spin density a coupling goes as 1/S. Against measured couplings, HSE06's median error in size was 7% for nuclei other than transition-metal guests' own, which passed our check, and 39% for those, which missed it: d³ and d⁵ ions were too small, and the d⁷ and d⁸ ions of Co, Ni and Cu too large."], "members": [{"member": "H_i, S = 1/2", "HSE06": 738.0, "DD-PBE0": 642.0, "r²SCAN": 794.0, "PBEsol": 559.0}, {"member": "O_P, S = 1/2", "HSE06": 760.0, "DD-PBE0": 667.0, "r²SCAN": 820.0, "PBEsol": 597.0}, {"member": "S_P, S = 1/2", "HSE06": 772.0, "DD-PBE0": 676.0, "r²SCAN": 830.0, "PBEsol": 599.0}, {"member": "Se_P, S = 1/2", "HSE06": 764.0, "DD-PBE0": 667.0, "r²SCAN": 820.0, "PBEsol": 590.0}, {"member": "Si_In, S = 1/2", "HSE06": 795.0, "DD-PBE0": 696.0, "r²SCAN": 848.0, "PBEsol": 617.0}, {"member": "Sn_In, S = 1/2", "HSE06": 765.0, "DD-PBE0": 670.0, "r²SCAN": 828.0, "PBEsol": 592.0}, {"member": "v_P, S = 1/2", "note": "never the lowest charge", "HSE06": 52.6, "DD-PBE0": 48.4, "r²SCAN": 57.1, "PBEsol": 44.3}], "agreement": {"margin": 1.0, "all methods": {"on_each_member's_sign": {"agree": 7, "disagree": 0}, "on_each_pair's_order": {"agree": 18, "disagree": 2, "too_close_to_tell": 1}}, "DD-PBE0 against HSE06": {"on_each_member's_sign": {"agree": 7, "disagree": 0}, "on_each_pair's_order": {"agree": 19, "disagree": 0, "too_close_to_tell": 2}, "mean_difference": -82.9, "mean_absolute_difference_as_percent_of_the_mean_size": 12.5, "mean_absolute_difference_in_changes_between_members_as_percent_of_their_mean_size": 12.8}, "r²SCAN against HSE06": {"on_each_member's_sign": {"agree": 7, "disagree": 0}, "on_each_pair's_order": {"agree": 19, "disagree": 0, "too_close_to_tell": 2}, "mean_difference": 50.1, "mean_absolute_difference_as_percent_of_the_mean_size": 7.5, "mean_absolute_difference_in_changes_between_members_as_percent_of_their_mean_size": 8.3}, "PBEsol against HSE06": {"on_each_member's_sign": {"agree": 7, "disagree": 0}, "on_each_pair's_order": {"agree": 18, "disagree": 2, "too_close_to_tell": 1}, "mean_difference": -150.0, "mean_absolute_difference_as_percent_of_the_mean_size": 22.6, "mean_absolute_difference_in_changes_between_members_as_percent_of_their_mean_size": 23.6}}}]}